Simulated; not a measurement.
{"formula": "Rb2LiGdF6", "space_group": "Fm-3m", "property": "Bader charges", "method": {"name": "r²SCAN, with Bader's analysis of the density", "program": "our DFT code", "known_error": "In our tests on over 100 crystals, our DFT code's and VASP's mean charges of an element differed by 0.01 e in the median, and by about 0.3 e at most, in perchlorates, where our DFT code's match a calculation with all the electrons."}, "notes": ["A Bader charge is not an oxidation state: in a salt it's usually smaller, and in an alloy it also counts how the atoms share the space.", "Our own script averages the atoms' charges, and gives any maximum of the density on a bond between two like atoms of a non-metal or metalloid to those atoms.", "The remaining notes are on the crystal's structure and ground state.", "The gap of a halide in r²SCAN is typically 25 to 35% too narrow, by our tests.", "r²SCAN can choose the wrong magnetic order, or give one to a crystal that really has none."], "caution": "The crystal's structure or ground state is in some doubt; see the notes after the results.", "values": {"mean_charges_e": {"Rb": 0.9, "Li": 0.93, "Gd": 2.27, "F": -0.83}, "mean_basin_volumes_Å3": {"Rb": 24.0, "Li": 3.2, "Gd": 14.1, "F": 15.6}}, "structure": {"cell": {"a": 8.593}, "sites": [["Rb", "8c", 0.25, 0.25, 0.25], ["Li", "4a", 0, 0, 0], ["Gd", "4b", 0.5, 0.5, 0.5], ["F", "24e", 0.243, 0, 0]], "relaxed_in": "r²SCAN", "starting_structure": "a guess, made by putting other elements into another crystal's structure, and relaxing or resizing it with learned potentials"}, "ground_state": {"method": "r²SCAN", "program": "our DFT code", "energy_above_hull_meV_per_atom": 47, "magnetic_order": "ferromagnetic", "kind_of_order_is_decided_in_this_method": false}, "notes_on_the_results": {"notes": ["The remaining notes are on the crystal's structure and ground state.", "The magnetic order is undecided, since the lowest states are too close to rank with confidence."]}, "run_times": {"this_property": ["Our DFT code, r²SCAN single point with Bader charges (10 atoms, 6×6×6 k-mesh, spin-polarised): 24 s on 4 vCPUs (Intel Xeon)."]}}